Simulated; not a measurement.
{"material": "C2/m CuAl(11-2) on Pnma LaAsTe(101)", "family": "metals on semiconductors and insulators", "design": {"substrate": "LaAsTe", "film": "CuAl", "fit": 1}, "method": "One abrupt interface between two stoichiometric slabs in vacuum, at 0 K, with the film strained to the substrate. Indices are on the axes of each space group's standard setting. Each crystal was relaxed beforehand in r²SCAN+rVV10 in VASP. The learned potential PET-MAD ranked its faces and endings, and with D3 chose the arrangement, and but for magnetic metals and some other magnets set the film's thinning and inner displacements and each slab's far face, which DFT holds as they are. r²SCAN+rVV10 in our DFT code (PAW, 480 eV, dipole correction) relaxed up to 6 Å on each side of the interface, and the same atoms of each slab alone, for up to three pairs of endings. The values are those of the pair with the highest work of separation less the cost of its two cuts, which is the potential's less what the bare slabs gain in DFT. That pair's bare film is then compared, by its shape, with a table, made once beforehand, of the substrates that this library's calculations relaxed for the same cut of its face. Here the most like of them lies clearly above the lowest in a cell that tiles this one, of those with no more paired anions. So the film is also started from that lowest slab, strained to fit, and relaxed and run in the same way as the search's. It ends 0.16 J/m² lower, so the work of separation, the film's bare levels and the dipole are that film's. Band edges are those of the unstrained bulk crystals in HSE06, plus any spin–orbit shift, lined up by the atoms' potentials in each slab's middle, and followed to the interface along any field there. The spin–orbit shifts of LaAsTe are HSE06's own, on that build. They're how far the whole zone's edges move, against the mean potential, when the coupling is turned on.", "check_against_measurements": {"summary": "The barriers were compared with published measurements on 249 pairs, whatever face was measured and with a pair's two barriers related by its measured gap, and were 0.45 eV off for electrons and 0.53 for holes (root mean square), with the largest misses on wide gaps. Their differences between two substrates under one metal beat predicting none, though for electrons only narrowly without the gaps of over 5 eV, but those between two metals on one substrate didn't: they were 0.44 eV off against 0.38, though 70% of those measured at 0.2 eV or more had the right sign. The works were compared with those of 62 pairs, mostly from liquid drops on ceramics or glass and then raised by 28% (the median by which the solid metals' calculated surface energies exceed their liquids' measured surface tensions), and were 0.76 J/m² too high on average, most of all on nitrides, SiC and diamond, and their differences were worse than predicting none (1.04 against 0.54 J/m²). The dipole is unchecked. Where two metals' barriers were calculated to differ by 0.65 eV or more, the measured difference was typically a third of that, so a ranking of metals is the calculation's, and may not hold in real contacts. The 25 electron barriers that were calculated at 0.6 eV or less, with 1.5 eV or more for holes, were 0.5 eV too low on average. About a fifth of the library was added after this comparison: most of its magnets, ordered alloys and semimetals, every crystal of over 24 atoms, and those with Pr, Nd or a noble gas. Eleven electron barriers with those metals, seven of them Cr's, were then 0.77 eV off, or 0.43 without Cr on BN, which was 2.2 eV too low. Three more were stopped unfinished.", "properties": {"electron barrier": {"bar": "missed, with an error in a change of substrate of 0.63 eV, against a bar of 0.40 and 1.31 for predicting no change", "least_change_taken_as_resolved": "0.65 eV"}, "hole barrier": {"bar": "missed, with an error in a change of substrate of 0.80 eV, against a bar of 0.40 and 1.71 for predicting no change", "least_change_taken_as_resolved": "0.8 eV"}}, "failed": {"a barrier's change between two metals on one substrate": "an error of 0.44 eV, against a bar of 0.40 and 0.38 for predicting no change", "work of separation": "an error in a change of 1.04 J/m², against a bar of 0.45 and 0.54 for predicting no change"}}, "known_limit": "Against measurements of liquid metals on crystals with a gap, this method's works of separation did worse than predicting no change. They are those of ideal, clean faces, and can be many times the measured ones, above all on diamond, SiC and nitrides.", "warnings": ["Nothing tests how far the two crystals would react in time, or whether this interface could be grown. Other faces, endings or oxygen contents can give very different values."], "caution": "Some of these results are doubtful; see the notes after them.", "substrate": {"formula": "LaAsTe", "space_group": "Pnma", "lattice_lengths_A": [7.898, 4.183, 10.36], "face": "(101)", "cells_in_the_ending": 1, "outer_planes_before_relaxing": "LaTe, Te at 1.2 Å, LaAs at 2.0 Å, As at 2.5 Å", "on_the_relaxed_bare_face": "each element's outermost atom lies at a depth of 0.0 Å for Te, 0.4 Å for La and 2.1 Å for As", "hse06_gap_eV": 0.4, "r2scan_rvv10_gap_without_spin_orbit_coupling_eV": 0.27, "spin_orbit_coupling_included": true, "bare_ionisation_energy_eV": 4.15, "bare_electron_affinity_eV": 3.75}, "film": {"formula": "CuAl", "space_group": "C2/m", "lattice_lengths_A": [11.932, 4.062, 6.834], "face": "(11-2)", "cells_in_the_ending": 1, "outer_planes_before_relaxing": "Cu, Cu at 0.6 Å, CuAl at 1.1 Å, CuAl₂ at 1.7 Å", "on_the_relaxed_bare_face": "each element's outermost atom lies at a depth of 0.0 Å for Cu and 0.3 Å for Al", "note": "The lattice lengths are the unstrained crystal's, and the bare levels the strained film's.", "bare_work_function_eV": 4.42}, "fit": "2 cells of CuAl(11-2) on 2 of LaAsTe(101), with [132] along [010], in 109.0 Å² and 196 atoms; the film is strained by +3.4% and −2.0% in the plane and −0.4% along its normal", "values": {"electron_barrier_eV": 0.08, "hole_barrier_eV": 0.32, "work_of_separation_J_per_m2": 0.98, "shortest_distance_across_A": 2.44, "interface_dipole_eV": 0.59}, "standard_errors": {"electron_barrier_eV": 0.2, "hole_barrier_eV": 0.2, "interface_dipole_eV": 0.2}, "definitions": {"electron_barrier_eV": "The substrate's conduction edge less the Fermi level.", "hole_barrier_eV": "The Fermi level less the substrate's valence edge.", "work_of_separation_J_per_m2": "The energy to part the interface into two relaxed slabs, with the film still strained.", "shortest_distance_across_A": "The shortest distance between an atom of the substrate and one of the film.", "interface_dipole_eV": "How far joining raises the film's levels against the substrate's, from where a common vacuum level puts them.", "standard_errors": "Rough allowances for tied endings, a field in a slab, charge in r²SCAN's bands or a semimetal's gap on the k-mesh. They aren't statistical, and leave out the method's own error."}, "search": ["the learned potential PET-MAD, with D3's dispersion, relaxed 48 placings of 3 pairs of endings, and has a work of separation of 1.28 J/m² for this one, against its own bare slabs", "LaAsTe ends, before relaxing and in one cell of its face, in LaTe, Te at 1.2 Å, LaAs at 2.0 Å, As at 2.5 Å", "CuAl ends, before relaxing and in one cell of its face, in Cu, Cu at 0.6 Å, CuAl at 1.1 Å, CuAl₂ at 1.7 Å"], "other_endings": ["with CuAl ending in CuAl, CuAl₂ at 0.6 Å, CuAl at 0.9 Å, CuAl at 1.4 Å, the search's own cells rank 0.04 J/m² behind in the same DFT, and that pair was taken no further", "with CuAl ending in Cu, CuAl at 0.6 Å, CuAl₂ at 1.1 Å, CuAl at 1.5 Å, the search's own cells rank 0.08 J/m² behind in the same DFT, and that pair was taken no further"], "bonding": "shortest distance across 2.44 Å (Cu–As, the film's atom first); contacts within 1.17 times their covalent radii and 0.7 Å of both atoms' shortest: Cu–As 0.9 per nm² at 2.44 Å, Cu–Te 4.6 per nm² at 2.51–2.96 Å, Al–Te 1.8 per nm² at 2.72–2.75 Å, Cu–La 3.7 per nm² at 2.93–3.22 Å, Al–La 1.8 per nm² at 3.47–3.57 Å", "structure": {"cell_A": [[8.367, 0.0, 0.0], [0.0, 13.027, 0.0], [0.0, 0.0, 50.4]], "symbols": "Te La Te As La As As La As Te La Te Te La Te As La As As La As Te La Te Te La Te As La As As La As Te La Te Te La Te As La As As La As Te La Te Te La Te As La As As La As Te La Te Te La Te As La As As La As Te La Te Te La Te As La As As La As Te La Te Te La Te As La As As La As Te La Te Al Al Cu Al Cu Al Al Cu Cu Cu Al Al Cu Al Cu Al Al Cu Cu Cu Al Al Cu Al Cu Al Al Cu Cu Cu Al Al Cu Al Cu Al Al Cu Cu Cu Al Al Cu Al Cu Al Al Cu Cu Cu Al Al Cu Al Cu Al Al Cu Cu Cu Al Al Cu Al Cu Al Al Cu Cu Cu Al Al Cu Al Cu Al Al Cu Cu Cu Al Al Cu Al Cu Al Al Cu Cu Cu Al Al Cu Al Cu Al Al Cu Cu Cu", "substrate_atoms": 96, "positions_from_the_learned_potential_A": [[3.12, 1.3, 6.61], [1.03, 3.66, 7.13], [1.06, 6.74, 7.85], [3.13, 10.32, 8.67], [1.04, 12.83, 8.71], [3.12, 4.44, 9.23], [1.04, 2.94, 9.92], [3.14, 7.63, 10.15], [1.04, 10.19, 10.2], [3.14, 0.51, 11.07], [3.14, 3.69, 12.21], [1.05, 6.17, 12.26], [3.14, 9.54, 13.0], [1.05, 12.01, 13.05], [1.05, 2.14, 14.16], [3.14, 5.56, 14.97], [1.05, 8.07, 15.01], [3.14, 12.71, 15.46], [1.05, 11.23, 16.08], [3.14, 2.85, 16.53], [1.05, 5.35, 16.57], [3.14, 8.78, 17.39], [3.14, 11.93, 18.49], [1.05, 1.38, 18.55], [3.14, 4.75, 19.28], [1.05, 7.22, 19.34], [1.05, 10.38, 20.44], [3.14, 0.77, 21.26], [1.05, 3.28, 21.29], [3.14, 7.92, 21.74], [1.05, 6.44, 22.37], [3.14, 11.09, 22.81], [1.05, 0.56, 22.85], [3.14, 3.99, 23.67], [3.14, 7.14, 24.77], [1.05, 9.62, 24.83], [3.14, 12.99, 25.56], [1.05, 2.43, 25.62], [1.04, 5.63, 26.72], [3.17, 9.07, 27.68], [1.06, 11.53, 27.68], [3.15, 3.14, 27.94], [1.04, 1.67, 28.56], [3.15, 6.43, 28.98], [1.03, 8.91, 29.3], [3.19, 12.07, 30.29], [3.13, 2.26, 30.76], [1.05, 4.87, 30.75], [7.31, 1.3, 6.61], [5.21, 3.66, 7.13], [5.24, 6.74, 7.85], [7.31, 10.32, 8.67], [5.22, 12.83, 8.71], [7.3, 4.44, 9.23], [5.22, 2.94, 9.92], [7.33, 7.63, 10.15], [5.22, 10.19, 10.2], [7.32, 0.51, 11.07], [7.32, 3.69, 12.21], [5.23, 6.17, 12.26], [7.32, 9.54, 13.0], [5.23, 12.01, 13.05], [5.23, 2.14, 14.16], [7.32, 5.56, 14.97], [5.23, 8.07, 15.01], [7.32, 12.71, 15.46], [5.23, 11.23, 16.08], [7.32, 2.85, 16.53], [5.23, 5.35, 16.57], [7.32, 8.78, 17.39], [7.32, 11.93, 18.49], [5.23, 1.38, 18.55], [7.32, 4.75, 19.28], [5.23, 7.22, 19.34], [5.23, 10.38, 20.44], [7.32, 0.77, 21.26], [5.23, 3.28, 21.29], [7.32, 7.92, 21.74], [5.23, 6.44, 22.37], [7.32, 11.09, 22.81], [5.23, 0.56, 22.85], [7.32, 3.99, 23.67], [7.32, 7.14, 24.77], [5.23, 9.62, 24.83], [7.32, 12.99, 25.56], [5.23, 2.43, 25.62], [5.23, 5.6, 26.7], [7.26, 9.07, 27.68], [5.21, 11.56, 27.68], [7.33, 3.12, 27.99], [5.22, 1.69, 28.56], [7.29, 6.42, 28.99], [5.24, 8.9, 29.22], [7.27, 12.23, 30.08], [7.34, 2.3, 30.87], [5.21, 4.83, 30.85], [1.38, 7.86, 43.61], [5.58, 8.12, 43.48], [8.07, 9.84, 43.7], [2.21, 10.34, 43.79], [4.61, 10.5, 43.35], [6.61, 11.97, 43.32], [3.46, 12.75, 43.03], [0.74, 12.04, 42.9], [7.67, 7.56, 42.38], [6.42, 9.71, 41.76], [3.58, 8.85, 41.84], [0.51, 9.67, 41.4], [2.53, 11.16, 41.25], [5.0, 11.5, 41.06], [7.47, 11.96, 40.88], [1.18, 6.89, 40.84], [6.07, 7.66, 40.44], [3.63, 6.85, 40.38], [2.23, 8.94, 39.78], [0.87, 11.03, 39.27], [6.77, 10.23, 39.24], [3.33, 11.01, 38.87], [5.39, 12.45, 38.75], [7.87, 12.88, 38.59], [1.98, 6.79, 38.43], [4.04, 8.23, 38.3], [0.62, 8.99, 37.92], [6.51, 8.21, 37.9], [5.12, 10.29, 37.3], [3.75, 12.34, 36.76], [1.26, 11.57, 36.74], [6.22, 12.33, 36.3], [8.28, 7.31, 36.29], [2.37, 7.71, 36.05], [4.81, 8.18, 35.9], [6.89, 9.57, 35.71], [3.44, 10.33, 35.34], [0.99, 9.53, 35.38], [8.06, 11.63, 34.74], [6.58, 7.27, 34.33], [4.18, 12.93, 34.21], [0.6, 7.33, 33.83], [2.81, 8.57, 33.63], [5.2, 8.94, 33.3], [7.65, 9.4, 33.31], [1.42, 10.59, 33.12], [6.16, 11.43, 32.98], [3.8, 10.88, 32.8], [2.39, 6.37, 32.5], [1.16, 8.46, 31.67], [1.38, 1.35, 43.61], [5.58, 1.6, 43.48], [8.07, 3.32, 43.7], [2.21, 3.82, 43.79], [4.61, 3.99, 43.35], [6.61, 5.46, 43.32], [3.46, 6.24, 43.03], [0.74, 5.53, 42.9], [7.67, 1.05, 42.38], [6.42, 3.19, 41.76], [3.58, 2.34, 41.84], [0.51, 3.16, 41.4], [2.53, 4.65, 41.25], [5.0, 4.99, 41.06], [7.47, 5.44, 40.88], [1.18, 0.38, 40.84], [6.07, 1.14, 40.44], [3.63, 0.33, 40.38], [2.23, 2.43, 39.78], [0.87, 4.52, 39.27], [6.77, 3.72, 39.24], [3.33, 4.5, 38.87], [5.39, 5.94, 38.75], [7.87, 6.36, 38.59], [1.98, 0.28, 38.43], [4.04, 1.72, 38.3], [0.62, 2.48, 37.92], [6.51, 1.7, 37.9], [5.12, 3.8, 37.39], [3.74, 5.9, 36.81], [1.3, 5.09, 36.79], [6.18, 5.89, 36.37], [8.27, 0.75, 36.24], [2.37, 1.12, 36.06], [4.86, 1.57, 35.94], [6.92, 3.13, 35.95], [3.5, 3.79, 35.55], [1.02, 3.04, 35.5], [8.1, 5.23, 34.89], [6.65, 0.6, 34.16], [4.12, 6.47, 34.28], [0.69, 1.08, 33.81], [2.89, 2.11, 33.84], [5.27, 2.47, 33.64], [7.62, 3.02, 33.68], [1.4, 4.24, 33.38], [6.22, 5.02, 33.39], [3.83, 4.37, 33.14], [2.32, 12.88, 32.59], [8.27, 12.35, 32.37]], "relaxed_positions_A": [[3.12, 1.3, 6.61], [1.03, 3.66, 7.13], [1.06, 6.74, 7.85], [3.13, 10.32, 8.67], [1.04, 12.83, 8.71], [3.12, 4.44, 9.23], [1.04, 2.94, 9.92], [3.14, 7.63, 10.15], [1.04, 10.19, 10.2], [3.14, 0.51, 11.07], [3.14, 3.69, 12.21], [1.05, 6.17, 12.26], [3.14, 9.54, 13.0], [1.05, 12.01, 13.05], [1.05, 2.14, 14.16], [3.14, 5.56, 14.97], [1.05, 8.07, 15.01], [3.14, 12.71, 15.46], [1.05, 11.23, 16.08], [3.14, 2.85, 16.53], [1.05, 5.35, 16.57], [3.14, 8.78, 17.39], [3.14, 11.93, 18.49], [1.05, 1.38, 18.55], [3.14, 4.75, 19.28], [1.05, 7.22, 19.34], [1.05, 10.38, 20.44], [3.14, 0.77, 21.26], [1.05, 3.28, 21.29], [3.14, 7.92, 21.74], [1.05, 6.44, 22.37], [3.14, 11.09, 22.81], [1.05, 0.56, 22.85], [3.14, 3.99, 23.67], [3.14, 7.14, 24.77], [1.05, 9.62, 24.83], [3.14, 12.99, 25.56], [1.05, 2.43, 25.62], [1.03, 5.61, 26.69], [3.21, 9.08, 27.6], [1.06, 11.54, 27.72], [3.15, 3.15, 27.93], [1.03, 1.66, 28.57], [3.13, 6.42, 28.96], [1.05, 8.86, 29.29], [3.2, 12.1, 30.27], [3.13, 2.28, 30.8], [1.04, 4.85, 30.73], [7.31, 1.3, 6.61], [5.21, 3.66, 7.13], [5.24, 6.74, 7.85], [7.31, 10.32, 8.67], [5.22, 12.83, 8.71], [7.3, 4.44, 9.23], [5.22, 2.94, 9.92], [7.33, 7.63, 10.15], [5.22, 10.19, 10.2], [7.32, 0.51, 11.07], [7.32, 3.69, 12.21], [5.23, 6.17, 12.26], [7.32, 9.54, 13.0], [5.23, 12.01, 13.05], [5.23, 2.14, 14.16], [7.32, 5.56, 14.97], [5.23, 8.07, 15.01], [7.32, 12.71, 15.46], [5.23, 11.23, 16.08], [7.32, 2.85, 16.53], [5.23, 5.35, 16.57], [7.32, 8.78, 17.39], [7.32, 11.93, 18.49], [5.23, 1.38, 18.55], [7.32, 4.75, 19.28], [5.23, 7.22, 19.34], [5.23, 10.38, 20.44], [7.32, 0.77, 21.26], [5.23, 3.28, 21.29], [7.32, 7.92, 21.74], [5.23, 6.44, 22.37], [7.32, 11.09, 22.81], [5.23, 0.56, 22.85], [7.32, 3.99, 23.67], [7.32, 7.14, 24.77], [5.23, 9.62, 24.83], [7.32, 12.99, 25.56], [5.23, 2.43, 25.62], [5.23, 5.59, 26.69], [7.25, 9.08, 27.61], [5.22, 11.59, 27.69], [7.32, 3.13, 27.97], [5.21, 1.67, 28.58], [7.29, 6.42, 28.98], [5.23, 8.91, 29.17], [7.27, 12.22, 30.1], [7.34, 2.32, 30.88], [5.18, 4.86, 30.86], [1.4, 7.87, 43.7], [5.61, 8.12, 43.57], [8.09, 9.84, 43.78], [2.23, 10.34, 43.88], [4.64, 10.51, 43.43], [6.63, 11.98, 43.41], [3.49, 12.76, 43.11], [0.77, 12.05, 42.99], [7.7, 7.57, 42.46], [6.45, 9.71, 41.84], [3.61, 8.86, 41.93], [0.54, 9.68, 41.48], [2.56, 11.17, 41.34], [5.02, 11.51, 41.14], [7.49, 11.96, 40.97], [1.21, 6.9, 40.92], [6.09, 7.66, 40.53], [3.66, 6.85, 40.46], [2.26, 8.95, 39.87], [0.9, 11.04, 39.35], [6.8, 10.24, 39.32], [3.35, 11.02, 38.96], [5.42, 12.46, 38.83], [7.89, 12.88, 38.67], [2.0, 6.8, 38.51], [4.07, 8.24, 38.39], [0.64, 9.0, 38.01], [6.53, 8.22, 37.99], [5.14, 10.29, 37.36], [3.77, 12.35, 36.82], [1.27, 11.57, 36.79], [6.24, 12.32, 36.38], [8.28, 7.31, 36.32], [2.37, 7.71, 36.12], [4.82, 8.17, 35.98], [6.88, 9.55, 35.74], [3.44, 10.33, 35.37], [0.98, 9.53, 35.44], [8.04, 11.62, 34.8], [6.58, 7.25, 34.36], [4.18, 12.93, 34.22], [0.62, 7.3, 33.87], [2.81, 8.54, 33.65], [5.21, 8.89, 33.3], [7.66, 9.38, 33.34], [1.42, 10.58, 33.16], [6.15, 11.41, 33.03], [3.8, 10.84, 32.88], [2.39, 6.34, 32.5], [1.19, 8.49, 31.7], [1.4, 1.36, 43.7], [5.61, 1.61, 43.57], [8.09, 3.33, 43.78], [2.23, 3.83, 43.88], [4.64, 3.99, 43.43], [6.63, 5.47, 43.41], [3.49, 6.25, 43.11], [0.77, 5.54, 42.99], [7.7, 1.05, 42.46], [6.45, 3.2, 41.84], [3.61, 2.35, 41.93], [0.54, 3.17, 41.48], [2.56, 4.65, 41.34], [5.02, 4.99, 41.14], [7.49, 5.45, 40.97], [1.21, 0.39, 40.92], [6.09, 1.15, 40.53], [3.66, 0.34, 40.46], [2.26, 2.44, 39.87], [0.9, 4.52, 39.35], [6.8, 3.73, 39.32], [3.35, 4.5, 38.96], [5.42, 5.94, 38.83], [7.89, 6.37, 38.67], [2.0, 0.28, 38.51], [4.07, 1.72, 38.39], [0.64, 2.48, 38.01], [6.53, 1.7, 37.99], [5.13, 3.8, 37.46], [3.76, 5.88, 36.85], [1.31, 5.08, 36.85], [6.2, 5.89, 36.45], [8.27, 0.76, 36.27], [2.38, 1.13, 36.12], [4.89, 1.55, 36.01], [6.92, 3.11, 35.98], [3.52, 3.78, 35.59], [1.02, 3.03, 35.56], [8.08, 5.2, 34.94], [6.64, 0.6, 34.19], [4.11, 6.44, 34.33], [0.68, 1.06, 33.83], [2.86, 2.1, 33.84], [5.26, 2.46, 33.66], [7.62, 3.03, 33.71], [1.38, 4.25, 33.39], [6.22, 5.01, 33.38], [3.82, 4.34, 33.18], [2.32, 12.84, 32.6], [8.26, 12.31, 32.4]], "largest_force_eV_per_A": 0.027}, "notes_on_the_results": {"warnings": ["The Fermi level has reached r²SCAN's own conduction band, whose carriers hold it back, so the barriers are less sure. The edges are read just behind the relaxed atoms.", "The joined cell has rearranged, moving an atom of Cu in CuAl by 3.1 Å, and another search could end elsewhere.", "Alone, the slab of CuAl has rearranged, moving an atom of Cu by 2.7 Å. Its bare levels are that slab's, and the work is measured against it.", "The joined cell is the search's own, and wasn't started again from the lower bare film, so it may not be the lowest. A lower one would have a higher work, and could have another line-up and dipole.", "The comparison with measurements had each search's own bare slabs and joined cell, so it doesn't test a work that is found this way.", "The comparison with measurements had no search of the whole zone, and took every spin–orbit shift from r²SCAN, so it doesn't test how the edges of LaAsTe are found here."]}, "run_times": ["structure search with the learned potential PET-MAD and D3 (196 atoms): 661 s on 16 vCPUs (AMD EPYC).", "r²SCAN+rVV10 potentials and edges of a bulk crystal in our DFT code (12 atoms): 10 s on 16 vCPUs (Intel Xeon).", "HSE06 band edges of a bulk crystal in our DFT code (12 atoms): 24 s on 16 vCPUs (AMD EPYC).", "r²SCAN+rVV10 relaxation of a slab in our DFT code, 7 runs (96 to 196 atoms): 106 to 717 s each on 16 vCPUs (AMD EPYC).", "r²SCAN+rVV10 single point of a slab in our DFT code, 3 runs (196 atoms): 445 to 661 s each on 60 vCPUs (Intel Xeon).", "r²SCAN+rVV10 single point of a slab in our DFT code, 4 runs (96 to 100 atoms): 147 to 195 s each on 16 vCPUs (AMD EPYC, Intel Xeon).", "r²SCAN+rVV10 relaxation of the film that starts from the table's slab in our DFT code (100 atoms): 130 s on 16 vCPUs (Intel Xeon).", "r²SCAN+rVV10 single point of the film that starts from the table's slab in our DFT code (100 atoms): 147 s on 16 vCPUs (Intel Xeon).", "HSE06 band edges of LaAsTe, at listed points and over the zone, in our DFT code (12 atoms): 36 s on 16 vCPUs (AMD EPYC).", "HSE06 band edges of LaAsTe over the zone, without and with spin–orbit coupling, each started from r²SCAN, in our DFT code (12 atoms): 912 s on 16 vCPUs (Intel Xeon)."]}